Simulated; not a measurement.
{"property": "segregation of a dopant, solute or vacancy to a planar fault", "host": "AlN", "host_structure": "wurtzite", "fault": "inversion domain boundary of the type IDB* on (1 0 -1 0)", "guest": "As on a site of N, neutral", "series": ["Guests on sites of N at the inversion domain boundary of the type IDB* on (1 0 -1 0) in wurtzite AlN"], "definition": "A segregation energy is that of the cell with the guest at a site, less that with it at the reference, 9.0 Å from the fault's middle. A negative one means that the fault binds the guest. The two elements change places across the boundary, and one side is shifted by c/2, so that as built no like atoms bond. The record is for this charge alone, which needn't be the stable one.", "method": "r²SCAN, with plane waves and PAW, in a fixed periodic cell of 336 sites, in which the faults lie 19 Å apart and the guest 9.3 Å from its images. The learned potential PET-MAD, which knows no charge, relaxed 24 starts, with the guest or its neighbours pushed off each site. r²SCAN relaxed every atom, from each ideal site, shaken and without symmetry. The plane waves faded out smoothly about a cutoff of 510 eV, with Gaussian smearing of 0.01 eV, and energies are taken to zero width. The k-mesh was 2×2×1, shifted off Γ. The DFT code's search for lower electronic states ran on each final structure, and included magnetic ones. HSE06 and PBEsol repeated the main sites as single points on r²SCAN's structures, at 480 and 480 eV. The structures were scaled by 1.002 for PBEsol, which brings the pure host to that functional's own volume. There is no spin–orbit coupling, and no vibration or temperature. Neighbours are listed out to 2.30 Å, or to 1.22 times the nearest one's distance if that is more.", "known_errors": "No segregation energy has been checked against a measurement. Wider or longer cells moved ten guests' energies by 0.003 eV (3%) on average, and at most by 0.019. A search with about three times the starts, and harder shakes, changed one of 32 cases drawn at random by over 0.01 eV: an interstitial H, by 0.08. None of those guests had a lone pair.", "segregation_energy_on_the_site_nearest_the_fault's_middle_eV": {"r2SCAN": 0.11, "HSE06": 0.131, "PBEsol": 0.084}, "agreement": "The methods agree on the sign. They span 0.047, or 43% of their mean size.", "lowest_site_near_the_fault": {"height_ang": -3.6, "segregation_energy_eV": {"r2SCAN": -0.038, "HSE06": -0.037, "PBEsol": -0.033}}, "sites": [{"height_ang": -0.94, "segregation_energy_eV": {"r2SCAN": 0.11, "HSE06": 0.131, "PBEsol": 0.084}, "r2SCAN": {"without_the_guest": {"neighbours_ang": "2 Al at 1.871, 1 Al at 1.883, 1 Al at 1.921", "bader_charge_e": -2.5}, "neighbours_ang": "2 Al at 2.208, 1 Al at 2.219, 1 Al at 2.341", "move_off_the_site_ang": 0.2, "bader_charge_e": -2.33, "gap_on_a_mesh_that_misses_the_band_edges_eV": 4.49}}, {"height_ang": -1.81, "segregation_energy_eV": {"r2SCAN": 0.139, "HSE06": 0.141, "PBEsol": 0.142}, "r2SCAN": {"without_the_guest": {"neighbours_ang": "2 Al at 1.874, 2 Al at 1.892", "bader_charge_e": -2.51}, "neighbours_ang": "2 Al at 2.212, 1 Al at 2.244, 1 Al at 2.261", "move_off_the_site_ang": 0.08, "bader_charge_e": -2.32, "gap_on_a_mesh_that_misses_the_band_edges_eV": 4.66}}, {"height_ang": -3.6, "segregation_energy_eV": {"r2SCAN": -0.038, "HSE06": -0.037, "PBEsol": -0.033}, "r2SCAN": {"without_the_guest": {"neighbours_ang": "2 Al at 1.887, 2 Al at 1.897", "bader_charge_e": -2.5}, "neighbours_ang": "2 Al at 2.224, 1 Al at 2.242, 1 Al at 2.269", "move_off_the_site_ang": 0.05, "bader_charge_e": -2.31, "gap_on_a_mesh_that_misses_the_band_edges_eV": 4.6}}, {"height_ang": -4.5, "segregation_energy_eV": {"r2SCAN": 0.004}, "r2SCAN": {"without_the_guest": {"neighbours_ang": "3 Al at 1.888, 1 Al at 1.901", "bader_charge_e": -2.5}, "neighbours_ang": "2 Al at 2.223, 1 Al at 2.232, 1 Al at 2.270", "move_off_the_site_ang": 0.06, "bader_charge_e": -2.31, "gap_on_a_mesh_that_misses_the_band_edges_eV": 4.63}}, {"height_ang": -7.19, "segregation_energy_eV": {"r2SCAN": 0.001}, "r2SCAN": {"without_the_guest": {"neighbours_ang": "3 Al at 1.888, 1 Al at 1.900", "bader_charge_e": -2.5}, "neighbours_ang": "2 Al at 2.224, 1 Al at 2.230, 1 Al at 2.269", "move_off_the_site_ang": 0.06, "bader_charge_e": -2.31, "gap_on_a_mesh_that_misses_the_band_edges_eV": 4.64}}, {"height_ang": 8.98, "role": "the reference", "stands_at_eV": 0.0, "r2SCAN": {"without_the_guest": {"neighbours_ang": "3 Al at 1.888, 1 Al at 1.900", "bader_charge_e": -2.5}, "neighbours_ang": "2 Al at 2.224, 1 Al at 2.231, 1 Al at 2.269", "move_off_the_site_ang": 0.05, "bader_charge_e": -2.31, "gap_on_a_mesh_that_misses_the_band_edges_eV": 4.64}}], "relaxation_volume_at_the_reference_from_the_cell's_pressure_r2SCAN_ang3": 17.7, "clean_fault_r2SCAN": {"energy_mJ_per_m2": 245, "expansion_along_the_normal_ang": 0.029, "volume_for_each_site_ang3": 10.42}, "perfect_crystal_r2SCAN": {"space_group": "P6_3mc (186)", "unstrained_cell_to_which_the_indices_refer": {"a_ang": 3.107, "b_ang": 3.107, "c_ang": 4.979, "alpha": 90.0, "beta": 90.0, "gamma": 120.0}, "bulk_modulus_at_fixed_shape_and_sites_GPa": 211, "unstrained_gap_eV": 4.91}, "structures_r2SCAN": {"about": "The atoms are those nearest the guest, in Å from it, with z along the fault's normal.", "cell_ang": [[9.321, 0.0, 0.0], [0.0, 9.958, 0.0], [0.0, 0.0, 37.73]], "at_a_height_of_-0.94_ang": ["As 0.000 0.000 0.000", "Al -1.831 -0.531 -1.115", "Al 1.831 -0.531 -1.114", "Al 0.000 0.441 2.175", "Al 0.000 2.341 -0.004", "Al 0.000 -2.768 -0.079", "N 0.000 2.334 1.912", "N -1.630 -2.399 -1.021", "N 1.630 -2.398 -1.021", "N 3.167 0.193 -0.066", "N -3.167 0.193 -0.066", "N -1.595 -0.258 2.816", "N 1.595 -0.258 2.816", "N -1.606 0.175 -2.825", "N 1.606 0.175 -2.825", "N -1.572 2.749 -0.946", "N 1.572 2.749 -0.946", "N 0.000 -2.764 1.830"], "at_the_reference": ["As 0.000 0.000 0.000", "Al 1.792 0.753 1.081", "Al -1.792 0.753 1.081", "Al 0.000 0.756 -2.098", "Al 0.000 -2.269 0.019", "Al 0.000 3.059 0.018", "N 0.000 -2.558 -1.843", "N 3.163 0.045 0.032", "N -3.163 0.045 0.032", "N 1.601 -2.559 0.958", "N -1.602 -2.559 0.958", "N 1.589 0.049 -2.784", "N -1.589 0.049 -2.783", "N 0.000 2.626 -1.855", "N 1.607 2.624 0.965", "N -1.607 2.624 0.965", "N 1.607 0.048 2.803", "N -1.607 0.048 2.803"]}, "run_times": ["r²SCAN relaxation of the perfect crystal, in the DFT code (4 atoms): 10 s on 8 vCPUs (AMD EPYC).", "a search of a boundary's structures on the learned potential PET-MAD (56 atoms): 50 s on 16 vCPUs (AMD EPYC).", "r²SCAN relaxation of a fault, with single points of it and of the perfect crystal, in the DFT code (56 atoms): 285 s on 16 vCPUs (AMD EPYC).", "a search of a guest's sites and forms on the learned potential PET-MAD (336 atoms): 244 s on 16 vCPUs (AMD EPYC).", "r²SCAN runs of the wide cell without a guest, in the DFT code, 2 runs (336 atoms): 23 to 100 s each on 16 vCPUs (AMD EPYC).", "r²SCAN relaxation and single point of a guest at one site, in the DFT code, 6 runs (336 atoms): 401 to 589 s each on 16 vCPUs (AMD EPYC).", "HSE06 single points on r²SCAN's structures, in the DFT code (336 atoms): 92 s on one H100.", "PBEsol search for the perfect crystal's volume, in the DFT code (4 atoms): 4 s on 8 vCPUs (AMD EPYC).", "PBEsol single points on r²SCAN's structures, in the DFT code, 4 runs (336 atoms): 149 to 219 s each on 16 vCPUs (AMD EPYC)."]}